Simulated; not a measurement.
{"property": "nucleation of a metal on a surface: a small cluster, flat against heaped", "metal": "Zn", "atoms": 2, "substrate": "monolayer MoTe₂", "series": ["Zn clusters on monolayer MoTe₂, by the number of atoms", "Clusters of 2 atoms on monolayer MoTe₂, by the metal", "Clusters of 2 Zn atoms, by the substrate"], "slab": "It's one free-standing layer. Its cell has 48 atoms.", "method": "Plane-wave PAW DFT, with a dipole correction, a 2×2 k-mesh and 0.03 eV of Gaussian smearing, from which the energies are extrapolated to none. r²SCAN+rVV10 (cutoff 450 eV) chose the structures. PBEsol (420 eV) and rev-vdW-DF2 (420 eV) relaxed those again wherever they give a value, with no wider search. Each of these has its own lattice constant. HSE06+D3(BJ) (420 eV) gives single points on r²SCAN+rVV10's structures. In the DFT code each final energy had a search for lower electronic states with collinear spins, which doesn't try every magnetic order. There is no spin–orbit, zero-point or thermal term, and no vibrations were calculated. The free atom is in each method's lowest state, which needn't be the real atom's.", "search": "The learned potentials PET-MAD-S v1.6.0 and PET-OMat-S v1.0.0 (with D3) and a third one relaxed 350 random, grown and altered starts, and any that split or came within 4.3 Å of its periodic image was dropped. r²SCAN+rVV10 at 450 eV on a 1×1 k-mesh shifted off Γ began to relax 9 of their low structures, and went on with 5, of which 3 had the full settings. A potential also chose some of the relaxations' steps, but every structure here ends on DFT's own forces (at most 0.06 eV/Å, or 0.08 in the other relaxed methods).", "definitions": "A cluster is heaped if an atom sits on top of others, or stands over 1.2 Å above one and clearly further from the slab, so an upright one counts. Any other is called flat, and can be tilted, puckered or even three-dimensional. Either may be a saddle. One under which a bond of the slab has parted counts apart, as reacted. Reactions, alloying and defects weren't searched for. But for their difference, the energies are of the lower of flat and heaped, and a positive binding is a gain.", "known_errors": "This method missed our own marks against measurements. In r²SCAN+rVV10, dimers' binding on metals had a median error of 47% (0.09 eV; always guessing the measured median gives 34%), too strong in 6 of 14, with the right sign in 10 of 11 changes over 0.1 eV. Lone atoms' binding, nearly all on metals, had a median error of 26% (0.53 eV; always guessing the measured median gives 15%), too strong in 21 of 26, with the right sign in 48 of 62 changes over 0.1 eV. Whether the flat cluster of six is the lower gave the observed wetting in 50 of 59 pairs, and wrongly said 'wets' in 9 and 'does not wet' in 0, while guessing that metals alone are wetted gets 50. No nitride, silica or passivated face was among these. A search of twice the effort from another seed, on 25 random pairs of this sort, ended over 0.1 eV lower for 8 of 129 structures and as much higher for 1 (by at most 1.2 eV, or 11% of that one's binding against free atoms). It found 6 forms that the first hadn't, and missed 3. With a denser mesh (and a metal one layer thicker) or a wider sheet, the binding per atom of 12 clusters of four against free atoms moved by at most 0.09 eV (2%). Heaped less flat moved by at most 0.11 eV (10% of its mean size), but for one case whose new search missed the lowest heap, by 2.0 eV.", "energies_eV": {"heaped less flat, for the whole cluster (positive if flat is lower)": {"r²SCAN+rVV10": 0.25, "PBEsol": 0.24, "HSE06+D3(BJ)": 0.29}, "binding per atom, against lone adatoms": {"r²SCAN+rVV10": 0.12, "PBEsol": 0.13, "rev-vdW-DF2": 0.06, "HSE06+D3(BJ)": -0.06}, "binding of the last atom, against a lone adatom": {"r²SCAN+rVV10": 0.24, "PBEsol": 0.27, "rev-vdW-DF2": 0.11, "HSE06+D3(BJ)": -0.11}, "energy per atom over the bulk metal": {"r²SCAN+rVV10": 1.36, "PBEsol": 1.24, "rev-vdW-DF2": 0.89}, "binding per atom, against free atoms": {"r²SCAN+rVV10": 0.33, "PBEsol": 0.34, "rev-vdW-DF2": 0.21, "HSE06+D3(BJ)": 0.42}}, "agreement_on_the_sign": {"heaped less flat, for the whole cluster (positive if flat is lower)": "all 3 methods agree", "binding per atom, against lone adatoms": "the methods disagree"}, "changes_of_form": ["In rev-vdW-DF2 the heaped cluster became flat."], "structures_in_r²SCAN+rVV10": {"surface_cell_ang": [[14.16, 0.0], [7.08, 12.26]], "flat": {"shape": "a line", "raised_atoms": 0, "distances_between_neighbours_ang": [2.73], "each_atom's_nearest_in_the_slab_ang": ["Te 3.26", "Te 3.25"], "heights_over_the_clean_slab's_highest_atom_but_H_ang": [2.71, 2.7], "largest_move_of_a_slab_atom_but_H_ang": 0.02, "bader_charge_e": 0.11, "atoms'_Hirshfeld_moments_muB": [0.0, 0.0], "moment_of_the_cell_muB": 0.0, "highest_filled_and_lowest_empty_level_on_the_mesh_from_the_vacuum_eV": [-5.07, -3.83], "binding_within_the_cluster_lifted_off_and_frozen_eV": 0.06, "binding_of_that_frozen_cluster_to_the_slab_eV": 0.6, "distance_to_its_periodic_image_ang": 11.4, "atoms_from_its_middle_ang": ["Zn -0.68 1.18 0.01", "Zn 0.68 -1.18 -0.01"], "nearest_slab_atoms_ang": ["Te -1.00 -0.58 -2.72", "Te 2.56 -0.57 -2.71", "Te 0.79 2.49 -2.71", "Te 0.79 -3.64 -2.70", "Te -2.75 2.49 -2.70"]}, "heaped": {"shape": "a line", "raised_atoms": 1, "distances_between_neighbours_ang": [2.69], "each_atom's_nearest_in_the_slab_ang": ["Te 5.14", "Te 3.07, Te 3.08, Te 3.09"], "heights_over_the_clean_slab's_highest_atom_but_H_ang": [4.92, 2.29], "largest_move_of_a_slab_atom_but_H_ang": 0.04, "bader_charge_e": 0.18, "atoms'_Hirshfeld_moments_muB": [0.0, 0.0], "moment_of_the_cell_muB": 0.0, "highest_filled_and_lowest_empty_level_on_the_mesh_from_the_vacuum_eV": [-4.6, -3.69], "binding_within_the_cluster_lifted_off_and_frozen_eV": 0.05, "binding_of_that_frozen_cluster_to_the_slab_eV": 0.36, "distance_to_its_periodic_image_ang": 13.9, "atoms_from_its_middle_ang": ["Zn -0.20 -0.19 1.32", "Zn 0.20 0.19 -1.32"], "nearest_slab_atoms_ang": ["Te -1.57 -0.84 -3.59", "Te 0.22 2.27 -3.59", "Te 2.02 -0.84 -3.59"]}}, "states_in_HSE06+D3(BJ)": {"flat": {"moment_of_the_cell_muB": 0.0, "highest_filled_and_lowest_empty_level_on_the_mesh_from_the_vacuum_eV": [-5.07, -3.57]}, "heaped": {"moment_of_the_cell_muB": 0.0, "highest_filled_and_lowest_empty_level_on_the_mesh_from_the_vacuum_eV": [-4.6, -3.44]}, "clean slab": {"band_edges_from_the_vacuum_on_a_3x3_mesh_through_Gamma_eV": [-5.21, -3.7]}, "D3's_part_of_heaped_less_flat_which_can_jump_with_coordination_eV": 0.12}, "lone_adatom": {"binding_against_the_free_atom_eV": {"r²SCAN+rVV10": 0.21, "PBEsol": 0.2, "rev-vdW-DF2": 0.15, "HSE06+D3(BJ)": 0.47}, "in_r²SCAN+rVV10": {"each_atom's_nearest_in_the_slab_ang": ["Te 3.48"], "heights_over_the_clean_slab's_highest_atom_but_H_ang": [2.81], "largest_move_of_a_slab_atom_but_H_ang": 0.02, "bader_charge_e": 0.04, "atoms'_Hirshfeld_moments_muB": [0.0], "moment_of_the_cell_muB": 0.0, "highest_filled_and_lowest_empty_level_on_the_mesh_from_the_vacuum_eV": [-5.22, -3.84]}}, "free_atom's_unpaired_electrons": {"r²SCAN+rVV10": 0.0, "PBEsol": 0.0, "rev-vdW-DF2": 0.0, "HSE06+D3(BJ)": 0.0}, "bulk_metal_cohesive_energy_eV": {"r²SCAN+rVV10": 1.69, "PBEsol": 1.58, "rev-vdW-DF2": 1.1}, "clean_slab_in_r²SCAN+rVV10": {"band_edges_from_the_vacuum_on_a_3x3_mesh_through_Gamma_eV": [-5.07, -3.9]}, "run_times": ["relaxations with a learned potential, and not DFT, 5 runs (49 to 50 atoms): 1 to 7 s each on one shared H100.", "search for a cluster's structures on the learned potential PET-MAD-S v1.6.0, 2 runs (49 to 50 atoms): 82 to 140 s each on 8 vCPUs (AMD EPYC, Intel Xeon).", "search for a cluster's structures on the learned potential PET-OMat-S v1.0.0, 2 runs (49 to 50 atoms): 40 to 103 s each on 8 vCPUs (Intel Xeon).", "r²SCAN+rVV10 points of a first look at a cluster, in the DFT code, 5 runs (49 to 50 atoms): 8 to 14 s each on one H100.", "r²SCAN+rVV10 points of a first look at a cluster (first steps chosen on PET-MAD-S v1.6.0, corrected to them), in the DFT code, 6 runs (49 to 50 atoms): 18 to 24 s each on one H100.", "r²SCAN+rVV10 points of a first look at a cluster (first steps chosen on PET-OMat-S v1.0.0, corrected to them), in the DFT code, 4 runs (49 to 50 atoms): 13 to 21 s each on one H100.", "r²SCAN+rVV10 points that relax a cluster, in the DFT code, 3 runs (50 atoms): 11 to 22 s each on one H100.", "r²SCAN+rVV10 points that relax a cluster (first steps chosen on PET-OMat-S v1.0.0, corrected to them), in the DFT code (50 atoms): 13 s on one H100.", "r²SCAN+rVV10 points that relax a cluster, with the search for lower states (first steps chosen on PET-OMat-S v1.0.0, corrected to them), in the DFT code, 2 runs (49 to 50 atoms): 31 s each on one H100.", "r²SCAN+rVV10 points that relax a cluster, with the search for lower states, in the DFT code (50 atoms): 22 s on one H100.", "r²SCAN+rVV10 points that relax a cluster, with the search for lower states (first steps chosen on PET-MAD-S v1.6.0, corrected to them), in the DFT code, 2 runs (49 to 50 atoms): 29 to 30 s each on one H100.", "PBEsol points that relax a cluster, with the search for lower states (first steps chosen on PET-OMat-S v1.0.0, corrected to them), in the DFT code, 2 runs (49 to 50 atoms): 19 to 27 s each on one H100.", "rev-vdW-DF2 points that relax a cluster, with the search for lower states (first steps chosen on PET-OMat-S v1.0.0, corrected to them), in the DFT code, 2 runs (49 to 50 atoms): 20 to 25 s each on one H100.", "HSE06+D3(BJ) single point of a cluster on its slab, with the search for lower states, in the DFT code, 3 runs (49 to 50 atoms): 51 to 54 s each on one H100.", "r²SCAN+rVV10 single points of a cluster lifted off its slab, with the search for lower states, in the DFT code, 2 runs (2 atoms): 9 s each on one H100.", "PBEsol points that relax a cluster, with the search for lower states (first steps chosen on PET-MAD-S v1.6.0, corrected to them), in the DFT code (50 atoms): 21 s on one H100.", "rev-vdW-DF2 points that relax a cluster, with the search for lower states (first steps chosen on PET-MAD-S v1.6.0, corrected to them), in the DFT code (50 atoms): 36 s on one H100.", "r²SCAN+rVV10 scan of a sheet's lattice constant in the DFT code (3 atoms): 17 s on 8 vCPUs (AMD EPYC).", "r²SCAN+rVV10 relaxation of a clean slab (48 atoms): 267 s on 16 vCPUs (AMD EPYC).", "test of whether clusters break a slab's bonds, on the learned potential PET-MAD-S v1.6.0 (52 atoms): 58 s on 4 vCPUs (Intel Xeon).", "test of whether clusters break a slab's bonds, on the learned potential PET-OMat-S v1.0.0 (52 atoms): 48 s on 4 vCPUs (AMD EPYC).", "drawing of a cluster's random starts, 14 runs (49 to 54 atoms): 3 to 4 s each on 4 vCPUs (AMD EPYC, Intel Xeon).", "PBEsol scan of a sheet's lattice constant in the DFT code (3 atoms): 17 s on 8 vCPUs (AMD EPYC).", "PBEsol relaxation of a clean slab, 2 runs (48 atoms): 13 to 83 s each on 16 vCPUs (AMD EPYC).", "rev-vdW-DF2 scan of a sheet's lattice constant in the DFT code (3 atoms): 22 s on 8 vCPUs (AMD EPYC).", "rev-vdW-DF2 relaxation of a clean slab, 2 runs (48 atoms): 18 to 296 s each on 16 vCPUs (AMD EPYC, Intel Xeon).", "r²SCAN+rVV10 single point of a clean slab, with the search for lower states, in the DFT code (48 atoms): 233 s on 16 vCPUs (AMD EPYC).", "r²SCAN+rVV10 states of a free atom in the DFT code (1 atoms): 23 s on 8 vCPUs (AMD EPYC).", "r²SCAN+rVV10 relaxation of a bulk metal in the DFT code (2 atoms): 10 s on 8 vCPUs (AMD EPYC).", "r²SCAN+rVV10 single point of a clean slab, for its band edges, in the DFT code (48 atoms): 7 s on one H200.", "PBEsol single point of a clean slab, with the search for lower states, in the DFT code (48 atoms): 52 s on 16 vCPUs (AMD EPYC).", "PBEsol states of a free atom in the DFT code (1 atoms): 11 s on 8 vCPUs (AMD EPYC).", "PBEsol relaxation of a bulk metal in the DFT code (2 atoms): 8 s on 8 vCPUs (AMD EPYC).", "rev-vdW-DF2 single point of a clean slab, with the search for lower states, in the DFT code (48 atoms): 66 s on 16 vCPUs (AMD EPYC).", "rev-vdW-DF2 states of a free atom in the DFT code (1 atoms): 14 s on 8 vCPUs (AMD EPYC).", "rev-vdW-DF2 relaxation of a bulk metal in the DFT code (2 atoms): 12 s on 8 vCPUs (AMD EPYC).", "HSE06+D3(BJ) single point of a clean slab, with the search for lower states, in the DFT code (48 atoms): 43 s on one H200.", "HSE06+D3(BJ) states of a free atom in the DFT code (1 atoms): 31 s on 8 vCPUs (AMD EPYC 9755).", "HSE06+D3(BJ) single point of a clean slab, for its band edges, in the DFT code (48 atoms): 14 s on one H200."]}